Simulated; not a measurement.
{"formula": "CmCoH4", "space_group": "Cmcm", "property": "orbital make-up of the electronic states", "method": {"name": "r²SCAN, with Löwdin's projections of the states", "program": "our DFT code", "known_error": "In our tests on 61 crystals, our DFT code and VASP agreed within 0.05 eV on a centre and 1 point on a share nine times in ten, but another choice of orbitals often changes a share by 10 to 60% of itself, and typically moves a centre by 0.1 eV, or by 0.3 for an early metal's d and 0.7 for a metal's p."}, "notes": ["Our DFT code projects the states on free atoms' orbitals, made orthogonal by Löwdin's method, and our own script averages over energy, so counts and shares are approximate.", "A shell's centre is the mean energy of the middle 80% of its filled states, over all its element's atoms, and its marks are the means around their 10% and 90% points. Its count includes its share of the bonds, so a formally empty shell has one too.", "Energies are from the valence-band top, and states are counted down to −12 eV, or −17 for Cm 6d. A shell may have gaps between its marks, so its centre is a mean and needn't be a level. Weight in a distant band can pull a mark far out, and the centre too.", "In reality the 5f states of Cm are much changed by spin–orbit coupling and by correlation, which are left out, so their figures are only a rough guide.", "The shares of the highest filled and the lowest empty state are means over any states that are degenerate with them. Those within 0.3 eV can differ, since a flatter band nearby can outweigh that state.", "The rest of the states lies in shells that aren't named, such as most elements' outer s, or in no orbital, as between the atoms. Most metals' empty p shells aren't projected on, so their neighbours' counts and shares take in part of that weight.", "The d shell of Cm is wide enough to take in part of the neighbours' states, so its weight in the filled states can be too high.", "The remaining notes are on the crystal's structure and ground state.", "Nearly all the compounds of Cm from which the hull is built are copies of like elements' compounds, so a missing competing phase is likelier than usual.", "r²SCAN can choose the wrong magnetic order, or give one to a crystal that really has none."], "caution": "The crystal's structure or ground state is in some doubt; see the notes after the results.", "values": {"filled_shells": {"Cm 6d": {"electrons_per_atom": 2.1, "centre_eV": -4.84, "lower_mark_eV": -7.7, "upper_mark_eV": -1.5}, "Cm 5f": {"electrons_per_atom": 7.2, "centre_eV": -3.76, "lower_mark_eV": -4.4, "upper_mark_eV": -3.3}, "Co 3d": {"electrons_per_atom": 7.9, "centre_eV": -2.33, "lower_mark_eV": -5.3, "upper_mark_eV": -1.3}, "H 1s": {"electrons_per_atom": 1.2, "centre_eV": -5.92, "lower_mark_eV": -8.3, "upper_mark_eV": -3.2}}, "shares_within_0.3_eV_of_the_valence_band_top_percent": {"Co 3d": 47, "H 1s": 24, "Cm 5f": 19, "Cm 6d": 7, "the rest": 3}, "shares_within_0.3_eV_of_the_conduction_band_bottom_percent": {"Cm 5f": 40, "Co 3d": 26, "Cm 6d": 20, "H 1s": 2, "the rest": 13}, "shares_of_the_highest_filled_state_percent": {"Co 3d": 34, "Cm 5f": 30, "H 1s": 29, "Cm 6d": 3, "the rest": 4}, "shares_of_the_lowest_empty_state_percent": {"Cm 6d": 30, "Cm 5f": 28, "Co 3d": 26, "H 1s": 2, "the rest": 14}}, "structure": {"cell": {"a": 3.661, "b": 11.773, "c": 4.834}, "sites": [["Cm", "4c", 0, 0.3673, 0.25], ["Co", "4c", 0, 0.0958, 0.25], ["H", "4a", 0, 0, 0], ["H", "4c", 0, 0.5906, 0.25], ["H", "8f", 0, 0.1932, 0.0046]], "relaxed_in": "r²SCAN", "starting_structure": "a guess, made by putting other elements into another crystal's structure, with its cell estimated from like compounds, by learned potentials and a fit to DFT's volumes"}, "ground_state": {"method": "r²SCAN", "program": "our DFT code", "energy_above_hull_meV_per_atom": 0, "magnetic_order": "antiferromagnetic"}, "notes_on_the_results": {"notes": ["The remaining notes are on the crystal's structure and ground state.", "In its magnetic order, a distortion strains the crystal by up to 0.2% and shifts atoms by up to 0.01 Å, which is averaged out in the structure that is given.", "Without a U, the gap in r²SCAN of a compound with moments on an open d shell can be several times too narrow."]}, "run_times": {"this_property": ["Our DFT code, r²SCAN single point with density of states (24 atoms, 150 k-points, 960-point k-mesh for the density of states, spin-polarised): 50 s on 16 vCPUs (Intel Xeon)."]}}